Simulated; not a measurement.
{"property": "segregation of a dopant, solute or vacancy to a planar fault", "host": "InSb", "host_structure": "zinc-blende", "fault": "intrinsic stacking fault on (1 1 1)", "guest": "Mn on a site of In, at a charge of −1", "series": ["Guests on sites of In at the intrinsic stacking fault on (1 1 1) in zinc-blende InSb"], "definition": "A segregation energy is that of the cell with the guest at a site, less that with it at the reference, 8.1 Å from the fault's middle. A negative one means that the fault binds the guest. The cell has a uniform background of opposite charge, and no free carriers. The record is for this charge alone, which needn't be the stable one. The fault is polar: in r²SCAN an electron's potential energy steps by −0.001 eV across it, as the height rises towards the cation face. So a negative guest lies 0.001 eV higher anywhere below the fault, until free carriers screen the step. Its energies are shifted to count from the crystal on the other side, with the repeated cell's own field taken out. Every method takes r²SCAN's step, so they agree more than they otherwise would.", "method": "r²SCAN, with plane waves and PAW, in a fixed periodic cell of 120 sites, in which the faults lie 19 Å apart and the guest 16.1 Å from its images. The learned potential PET-MAD, which knows no charge, relaxed 20 starts, with the guest or its neighbours pushed off each site. r²SCAN relaxed every atom, from each ideal site, shaken and without symmetry. The plane waves faded out smoothly about a cutoff of 480 eV, with Gaussian smearing of 0.01 eV, and energies are taken to zero width. The k-mesh was 2×2×1, shifted off Γ. The DFT code's search for lower electronic states ran on each final structure, and included magnetic ones. HSE06 and PBEsol repeated the main sites as single points on r²SCAN's structures, at 360 and 360 eV. The structures were scaled by 0.995 for PBEsol, which brings the pure host to that functional's own volume. There is no spin–orbit coupling, and no vibration or temperature. Neighbours are listed out to 3.46 Å, or to 1.22 times the nearest one's distance if that is more.", "known_errors": "No segregation energy has been checked against a measurement. Wider or longer cells moved ten guests' energies by 0.003 eV (3%) on average, and at most by 0.019. A search with about three times the starts, and harder shakes, changed one of 32 cases drawn at random by over 0.01 eV: an interstitial H, by 0.08. None of those guests had a lone pair.", "doubts": ["Some of these results are doubtful; see the notes after them."], "segregation_energy_on_the_site_nearest_the_fault's_middle_eV": {"r2SCAN": 0.006, "HSE06": -0.001, "PBEsol": 0.006}, "agreement": "Every method is within 0.01 of zero.", "lowest_site_near_the_fault": {"height_ang": -3.33, "segregation_energy_eV": {"r2SCAN": -0.006, "HSE06": -0.01, "PBEsol": -0.006}}, "sites": [{"height_ang": 0.48, "segregation_energy_eV": {"r2SCAN": 0.006, "HSE06": -0.001, "PBEsol": 0.006}, "r2SCAN": {"without_the_guest": {"stacking": "hexagonal", "neighbours_ang": "3 Sb at 2.840, 1 Sb at 2.850", "bader_charge_e": 0.54}, "neighbours_ang": "3 Sb at 2.736, 1 Sb at 2.743", "move_off_the_site_ang": 0.01, "bader_charge_e": 0.8, "moment_muB": 4.49, "gap_on_a_mesh_that_misses_the_band_edges_eV": 1.12}}, {"height_ang": -3.33, "segregation_energy_eV": {"r2SCAN": -0.006, "HSE06": -0.01, "PBEsol": -0.006}, "r2SCAN": {"without_the_guest": {"stacking": "hexagonal", "neighbours_ang": "3 Sb at 2.839, 1 Sb at 2.850", "bader_charge_e": 0.54}, "neighbours_ang": "3 Sb at 2.734, 1 Sb at 2.739", "move_off_the_site_ang": 0.01, "bader_charge_e": 0.8, "moment_muB": 4.49, "gap_on_a_mesh_that_misses_the_band_edges_eV": 1.13}}, {"height_ang": 4.27, "segregation_energy_eV": {"r2SCAN": 0.004}, "r2SCAN": {"without_the_guest": {"stacking": "cubic", "neighbours_ang": "4 Sb at 2.838", "bader_charge_e": 0.54}, "neighbours_ang": "4 Sb at 2.733", "move_off_the_site_ang": 0.01, "bader_charge_e": 0.8, "moment_muB": 4.48, "gap_on_a_mesh_that_misses_the_band_edges_eV": 1.13}}, {"height_ang": -7.11, "segregation_energy_eV": {"r2SCAN": 0.0}, "r2SCAN": {"without_the_guest": {"stacking": "cubic", "neighbours_ang": "4 Sb at 2.838", "bader_charge_e": 0.54}, "neighbours_ang": "4 Sb at 2.730", "move_off_the_site_ang": 0.0, "bader_charge_e": 0.8, "moment_muB": 4.48, "gap_on_a_mesh_that_misses_the_band_edges_eV": 1.16}}, {"height_ang": 8.05, "role": "the reference", "stands_at_eV": 0.0, "r2SCAN": {"without_the_guest": {"stacking": "cubic", "neighbours_ang": "4 Sb at 2.837", "bader_charge_e": 0.54}, "neighbours_ang": "4 Sb at 2.730", "move_off_the_site_ang": 0.0, "bader_charge_e": 0.8, "moment_muB": 4.48, "gap_on_a_mesh_that_misses_the_band_edges_eV": 1.16}}], "clean_fault_r2SCAN": {"energy_mJ_per_m2": 35.4, "expansion_along_the_normal_ang": 0.021, "volume_for_each_site_ang3": 35.25}, "perfect_crystal_r2SCAN": {"space_group": "F-43m (216)", "unstrained_cell_to_which_the_indices_refer": {"a_ang": 6.555, "b_ang": 6.555, "c_ang": 6.555, "alpha": 90.0, "beta": 90.0, "gamma": 90.0}, "bulk_modulus_at_fixed_shape_and_sites_GPa": 43, "unstrained_gap_eV": 0.03}, "structures_r2SCAN": {"about": "The atoms are those nearest the guest, in Å from it, with z along the fault's normal.", "cell_ang": [[13.906, -8.029, 0.0], [0.0, 16.057, 0.0], [0.0, 0.0, 18.945]], "at_a_height_of_0.48_ang": ["Mn 0.000 0.000 0.000", "Sb -2.231 -1.290 -0.918", "Sb 0.003 2.577 -0.919", "Sb 2.233 -1.289 -0.919", "Sb 0.004 0.000 2.743", "In -2.269 3.999 -0.026", "In -4.599 -0.034 -0.026", "In -2.327 -3.968 -0.026", "In 2.274 3.999 -0.027", "In 4.601 -0.035 -0.028", "In 2.331 -3.968 -0.027", "In -2.270 -1.312 3.786", "In 0.002 2.625 3.786", "In -2.318 -1.340 -3.750", "In 0.001 2.679 -3.750", "In 2.278 -1.313 3.786", "In 2.324 -1.340 -3.750", "Sb 0.002 -0.001 -4.728"], "at_the_reference": ["Mn 0.000 0.000 0.000", "Sb 0.000 0.003 2.730", "Sb 2.230 1.289 -0.902", "Sb -0.001 -2.576 -0.903", "Sb -2.232 1.288 -0.902", "In 2.325 1.344 -3.723", "In -2.273 -1.310 3.769", "In -0.001 -2.687 -3.724", "In -2.327 1.343 -3.724", "In 2.273 -1.309 3.771", "In -0.001 2.627 3.771", "In 4.598 0.032 -0.019", "In 2.271 -3.998 -0.019", "In -2.273 -3.998 -0.022", "In -4.599 0.031 -0.021", "In -2.328 3.967 -0.019", "In 2.326 3.968 -0.020"]}, "notes_on_the_results": {"doubts": ["In HSE06 the DFT code warned of gap_may_close. That is a numerical caution on a cell with little or no gap, and not a finding."]}, "run_times": ["r²SCAN relaxation of the perfect crystal, in the DFT code (2 atoms): 9 s on 8 vCPUs (AMD EPYC).", "r²SCAN relaxation of a fault, with single points of it and of the perfect crystal, in the DFT code, 2 runs (10 to 28 atoms): 60 to 524 s each on 16 vCPUs (Intel Xeon).", "a search of a guest's sites and forms on the learned potential PET-MAD (120 atoms): 108 s on 16 vCPUs (AMD EPYC).", "r²SCAN runs of the wide cell without a guest, in the DFT code, 2 runs (120 atoms): 38 to 186 s each on 16 vCPUs (Intel Xeon).", "r²SCAN relaxation and single point of a guest at one site, in the DFT code, 5 runs (120 atoms): 542 to 1,070 s each on 16 vCPUs (AMD EPYC, Intel Xeon, Intel Xeon 6975P-C).", "HSE06 single points on r²SCAN's structures, in the DFT code (120 atoms): 108 s on one H100.", "PBEsol search for the perfect crystal's volume, in the DFT code (2 atoms): 16 s on 8 vCPUs (Intel Xeon).", "PBEsol single points on r²SCAN's structures, in the DFT code, 3 runs (120 atoms): 151 to 235 s each on 16 vCPUs (AMD EPYC, Intel Xeon, Intel Xeon 6975P-C)."]}